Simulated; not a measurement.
{"step": "MoBr2* → MoBr* + Br*", "face": "Mo₃Si(110)", "method": "r²SCAN+rVV10 single points in two plane-wave PAW programs, our DFT code and VASP 6.6.1 (at 600 eV, mostly on its GW or hard potentials, with real-space projectors and from a rough start in RPBE), on a saddle and the minima on its two sides, as rev-vdW-DF2 made them from a learned potential's path. They share the slab of 72 atoms, the k-mesh and the smearing. Both values are without spin, so that they can be compared. rev-vdW-DF2 found no moment at the saddle, though r²SCAN may have a lower, magnetic state. The minima needn't be the lowest states of the reactants and products, and a star marks what is adsorbed. This tests the programs, and says nothing of the functional's own error.", "bonded": {"before": "Mo to 5 Mo and 2 Si; Br to 1 Mo (×2)", "top": "Mo to 3 Mo and 3 Si; Br to 1 Mo", "after": "Mo to 3 Mo and 3 Si; Br to 1 Mo and 1 Si"}, "top_above_the_minimum_before_it_eV": {"our DFT code": 0.449, "VASP": 0.45, "difference": "0.001 eV, 0.2% of their mean size"}, "top_above_the_minimum_after_it_eV": {"our DFT code": 0.109, "VASP": 0.108, "difference": "0.001 eV, 0.9% of their mean size"}, "run_times": ["r²SCAN+rVV10 single point on a slab in our DFT code, with a search for lower electronic states, 3 runs (75 atoms): 177 to 218 s each on 16 vCPUs (AMD EPYC)."]}